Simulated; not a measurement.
{"material": "Cmcm TlI(111) on I4/mmm Sr₄As₂O(001)", "family": "junctions of semiconductors and insulators", "design": {"substrate": "Sr4As2O", "film": "TlI", "fit": 1}, "method": "One abrupt interface between two stoichiometric slabs in vacuum, at 0 K, with the film strained to the substrate. Indices are on the axes of each space group's standard setting. Each crystal was relaxed beforehand in r²SCAN+rVV10 in VASP. The learned potential PET-MAD ranked its faces and endings, and with D3 chose the arrangement, and but for magnetic metals and some other magnets set the film's thinning and inner displacements and each slab's far face, which DFT holds as they are. r²SCAN+rVV10 in our DFT code (PAW, 480 eV, dipole correction) relaxed up to 6 Å on each side of the interface, and the same atoms of each slab alone, for up to three pairs of endings. The values are those of the pair with the highest work of separation less the cost of its two cuts, which is the potential's less what the bare slabs gain in DFT. Band edges are those of the unstrained bulk crystals in HSE06, plus any spin–orbit shift, lined up by the atoms' potentials in each slab's middle, and followed to the interface along any field there. The spin–orbit shifts of TlI are HSE06's own, on that build. They're how far the whole zone's edges move, against the mean potential, when the coupling is turned on. The spin–orbit shifts of Sr₄As₂O are from r²SCAN in VASP.", "check_against_measurements": {"summary": "The valence offsets were compared with published measurements on 103 pairs, whatever face was measured, and the conduction offsets on 40, many of them derived from measured gaps. They were 0.91 and 0.93 eV off (root mean square). Half of the valence offsets were within 0.38 eV, but 19 missed by over 1 eV, and the worst by 3.9 eV. Sorted afterwards, those with a face that is said to be made neutral by a partly filled plane, or with a warning of a field, did no better than predicting no change, and those with a gap of over 6 eV were about 1.2 eV off. The work and the dipole are unchecked. About a fifth of the library was added after this comparison: most of its magnets, ordered alloys and semimetals, every crystal of over 24 atoms, and those with Pr, Nd or a noble gas.", "properties": {"valence offset": {"bar": "missed, with a mean error in a change of 0.92 eV, against a bar of 0.35 and 1.76 for predicting no change", "least_change_taken_as_resolved": "0.95 eV"}, "conduction offset": {"bar": "missed, with a mean error in a change of 0.70 eV, against a bar of 0.35 and 1.42 for predicting no change", "least_change_taken_as_resolved": "0.95 eV"}}}, "known_limit": "Our DFT code often warns that a k-mesh, which is shifted off Γ, lacks the crystal's symmetry. For 107 bulk crystals with that warning, the HSE06 gaps were within 0.1 eV of VASP's. Its effect on the slabs is untested.", "warnings": ["Nothing tests how far the two crystals would react in time, or whether this interface could be grown. Other faces, endings or oxygen contents can give very different values."], "caution": "Some of these results are doubtful; see the notes after them.", "substrate": {"formula": "Sr4As2O", "space_group": "I4/mmm", "lattice_lengths_A": [4.839, 4.839, 16.302], "face": "(001)", "cells_in_the_ending": 1, "outer_planes_before_relaxing": "Sr, As at 0.6 Å, Sr₂O at 2.8 Å", "on_the_relaxed_bare_face": "each element's outermost atom lies at a depth of 0.0 Å for Sr, 0.5 Å for As and 2.6 Å for O", "hse06_gap_eV": 1.75, "r2scan_rvv10_gap_without_spin_orbit_coupling_eV": 1.52, "spin_orbit_coupling_included": true, "bare_ionisation_energy_eV": 3.72, "bare_electron_affinity_eV": 1.97}, "film": {"formula": "TlI", "space_group": "Cmcm", "lattice_lengths_A": [4.593, 12.852, 5.215], "face": "(111)", "cells_in_the_ending": 1, "outer_planes_before_relaxing": "TlI, TlI at 0.9 Å", "on_the_relaxed_bare_face": "each element's outermost atom lies at a depth of 0.0 Å for I and 0.1 Å for Tl", "note": "The lattice lengths are the unstrained crystal's, and the bare levels the strained film's.", "hse06_gap_eV": 2.14, "r2scan_rvv10_gap_without_spin_orbit_coupling_eV": 2.4, "spin_orbit_coupling_included": true, "bare_ionisation_energy_eV": 5.61, "bare_electron_affinity_eV": 3.47}, "fit": "3 cells of TlI(111) on 6 of Sr₄As₂O(001), with [3-1-2] along [2-10], in 140.5 Å² and 198 atoms; the film is strained by +4.0% and −2.6% in the plane and +0.3% along its normal", "values": {"valence_offset_eV": -1.18, "conduction_offset_eV": -0.79, "work_of_separation_J_per_m2": 0.6, "shortest_distance_across_A": 2.7, "interface_dipole_eV": 0.71, "alignment": "staggered (type II), with the lower conduction edge in TlI and the higher valence edge in Sr₄As₂O"}, "standard_errors": {}, "definitions": {"valence_offset_eV": "The film's valence edge less the substrate's.", "conduction_offset_eV": "The film's conduction edge less the substrate's.", "work_of_separation_J_per_m2": "The energy to part the interface into two relaxed slabs, with the film still strained.", "shortest_distance_across_A": "The shortest distance between an atom of the substrate and one of the film.", "interface_dipole_eV": "How far joining raises the film's levels against the substrate's, from where a common vacuum level puts them."}, "search": ["the learned potential PET-MAD, with D3's dispersion, relaxed 32 placings, and has a work of separation of 0.62 J/m² for this one", "Sr₄As₂O ends, before relaxing and in one cell of its face, in Sr, As at 0.6 Å, Sr₂O at 2.8 Å", "TlI ends, before relaxing and in one cell of its face, in TlI, TlI at 0.9 Å"], "other_endings": [], "bonding": "shortest distance across 2.70 Å (Tl–As, the film's atom first); contacts within 1.17 times their covalent radii and 0.7 Å of both atoms' shortest: Tl–As 2.8 per nm² at 2.70–3.08 Å, I–Sr 5.7 per nm² at 3.24–3.57 Å, Tl–Sr 2.8 per nm² at 3.34–3.75 Å", "structure": {"cell_A": [[4.839, 9.678, 0.0], [-9.678, 9.678, 0.0], [0.0, 0.0, 56.0]], "symbols": "Sr As Sr Sr O As Sr Sr As Sr Sr O As Sr Sr As Sr Sr O As Sr Sr As Sr Sr O As Sr Sr As Sr Sr O As Sr Sr As Sr Sr O As Sr Sr As Sr Sr O As Sr Sr As Sr Sr O As Sr Sr As Sr Sr O As Sr Sr As Sr Sr O As Sr Sr As Sr Sr O As Sr Sr As Sr Sr O As Sr Sr As Sr Sr O As Sr Sr As Sr Sr O As Sr Sr As Sr Sr O As Sr Sr As Sr Sr O As Sr Sr As Sr Sr O As Sr Sr As Sr Sr O As Sr Tl I I Tl Tl I I Tl Tl I I Tl Tl I I Tl Tl I I Tl Tl I I Tl Tl I I Tl Tl I I Tl Tl I I Tl Tl I I Tl Tl I I Tl Tl I I Tl Tl I I Tl Tl I I Tl Tl I I Tl Tl I I Tl Tl I I Tl Tl I I Tl", "substrate_atoms": 126, "positions_from_the_learned_potential_A": [[-4.84, 4.85, 6.94], [-2.42, 7.25, 7.47], [-2.42, 4.84, 9.67], [-4.84, 7.26, 9.67], [-0.0, 14.52, 9.54], [-2.42, 7.26, 11.93], [-0.0, 9.68, 12.54], [-2.42, 7.26, 15.04], [-4.84, 4.84, 15.65], [-4.84, 7.26, 17.87], [-2.42, 4.84, 17.87], [-2.42, 7.26, 17.87], [-4.84, 4.84, 20.08], [-2.42, 7.26, 20.69], [-4.84, 4.84, 23.19], [-2.42, 7.26, 23.8], [-2.41, 4.85, 25.98], [-4.82, 7.28, 26.04], [-4.82, 4.86, 26.23], [-2.41, 7.31, 28.26], [-0.15, 9.9, 28.75], [-4.84, 9.68, 6.94], [-2.42, 12.09, 7.47], [-2.42, 9.68, 9.67], [-4.84, 12.1, 9.67], [-4.84, 9.68, 9.54], [-2.42, 12.1, 11.93], [-0.0, 14.52, 12.54], [-2.42, 12.1, 15.04], [-4.84, 9.68, 15.65], [-4.84, 12.1, 17.87], [-2.42, 9.68, 17.87], [-2.42, 12.1, 17.87], [-4.84, 9.68, 20.08], [-2.42, 12.1, 20.69], [-4.84, 9.68, 23.19], [-2.42, 12.1, 23.8], [-2.45, 9.7, 26.01], [-4.82, 12.11, 26.05], [-4.83, 9.69, 25.75], [-2.46, 12.09, 28.24], [-4.55, 4.82, 28.9], [-4.84, 14.52, 6.94], [-2.42, 16.93, 7.47], [-2.42, 14.52, 9.67], [-4.84, 16.94, 9.67], [-4.84, 14.52, 9.54], [-2.42, 16.94, 11.93], [-4.84, 9.68, 12.54], [-7.26, 7.26, 15.04], [-4.84, 14.52, 15.65], [-4.84, 16.94, 17.87], [-2.42, 14.52, 17.87], [-2.42, 16.94, 17.87], [-4.84, 14.52, 20.08], [-2.42, 16.94, 20.69], [-4.84, 14.52, 23.19], [-2.42, 16.94, 23.8], [-2.47, 14.52, 26.21], [-4.85, 16.87, 26.06], [-4.84, 14.5, 25.67], [-7.16, 7.47, 28.1], [-4.88, 9.76, 29.12], [0.0, 0.01, 6.94], [-7.26, 12.09, 7.47], [-7.26, 9.68, 9.67], [-0.0, 2.42, 9.67], [-4.84, 19.35, 9.54], [-7.26, 12.1, 11.93], [-4.84, 14.52, 12.54], [-7.26, 12.1, 15.04], [0.0, 0.0, 15.65], [0.0, 2.42, 17.87], [-7.26, 9.68, 17.87], [-7.26, 12.1, 17.87], [0.0, 0.0, 20.08], [-7.26, 12.1, 20.69], [-9.68, 9.68, 23.19], [-7.26, 12.1, 23.8], [-7.24, 9.69, 25.92], [0.01, 2.4, 26.02], [-4.85, 19.31, 26.13], [-7.31, 11.94, 28.19], [-5.59, 13.81, 29.76], [0.0, 4.85, 6.94], [2.42, 7.25, 7.47], [2.42, 4.84, 9.67], [-0.0, 7.26, 9.67], [-0.0, 4.84, 9.54], [2.42, 7.26, 11.93], [4.84, 9.68, 12.54], [2.42, 7.26, 15.04], [0.0, 4.84, 15.65], [0.0, 7.26, 17.87], [2.42, 4.84, 17.87], [2.42, 7.26, 17.87], [0.0, 4.84, 20.08], [2.42, 7.26, 20.69], [0.0, 4.84, 23.19], [2.42, 7.26, 23.8], [-7.22, 14.48, 26.07], [0.01, 7.26, 26.09], [0.0, 4.82, 26.17], [2.42, 7.18, 28.28], [-9.57, 9.59, 28.77], [0.0, 9.68, 6.94], [2.42, 12.09, 7.47], [2.42, 9.68, 9.67], [-0.0, 12.1, 9.67], [-0.0, 9.68, 9.54], [-2.42, 2.42, 11.93], [-0.0, 4.84, 12.54], [-2.42, 2.42, 15.04], [0.0, 9.68, 15.65], [0.0, 12.1, 17.87], [2.42, 9.68, 17.87], [-2.42, 2.42, 17.87], [0.0, 9.68, 20.08], [2.42, 12.1, 20.69], [0.0, 9.68, 23.19], [-2.42, 2.42, 23.8], [2.41, 9.66, 26.06], [-0.05, 12.13, 25.99], [-0.0, 9.7, 26.15], [-2.39, 2.43, 28.19], [-0.1, 4.76, 28.84], [-0.04, 9.4, 49.01], [3.27, 10.71, 49.06], [-0.26, 12.97, 48.21], [-1.81, 4.68, 48.12], [2.27, 11.44, 45.85], [-0.8, 9.53, 45.7], [-2.67, 5.4, 44.92], [-0.88, 13.14, 44.82], [-0.21, 3.88, 42.43], [1.58, 11.64, 42.33], [-1.91, 13.99, 41.57], [-3.35, 5.61, 41.47], [0.59, 12.52, 39.09], [-0.85, 4.14, 38.99], [2.12, 9.72, 38.23], [-0.94, 7.79, 38.13], [-1.74, 4.88, 35.72], [-0.14, 12.68, 35.6], [-0.45, 1.99, 34.8], [1.29, 9.72, 34.88], [-1.58, 13.62, 32.56], [-2.76, 4.91, 31.86], [0.22, 10.87, 31.81], [-1.57, 2.03, 31.15], [-1.65, 15.85, 49.01], [-3.18, 7.48, 49.06], [-6.71, 9.75, 48.21], [-3.42, 11.13, 48.12], [-4.18, 8.21, 45.85], [-2.41, 15.98, 45.7], [-4.28, 11.85, 44.92], [-7.34, 9.92, 44.82], [-1.82, 10.34, 42.43], [-4.87, 8.41, 42.33], [-8.36, 10.77, 41.57], [-4.96, 12.06, 41.47], [-5.86, 9.29, 39.09], [-2.46, 10.59, 38.99], [-4.34, 6.49, 38.23], [-2.55, 14.24, 38.13], [-3.44, 11.31, 35.8], [-6.56, 9.45, 35.64], [-2.03, 8.49, 34.86], [-4.96, 6.6, 34.95], [-7.61, 10.62, 32.67], [-4.35, 11.69, 31.96], [-5.53, 7.82, 31.76], [-2.18, 8.04, 31.29], [-8.11, 12.62, 49.01], [-4.79, 13.93, 49.06], [1.35, 6.52, 48.21], [-5.04, 17.58, 48.12], [-5.79, 14.66, 45.85], [0.82, 3.08, 45.7], [3.78, 8.62, 44.92], [0.73, 6.69, 44.82], [-3.43, 16.79, 42.43], [-6.48, 14.86, 42.33], [-0.3, 7.54, 41.57], [3.1, 8.84, 41.47], [2.21, 6.06, 39.09], [-4.07, 17.04, 38.99], [-5.95, 12.95, 38.23], [-9.0, 11.02, 38.13], [-5.11, 17.83, 35.81], [1.52, 6.26, 35.64], [-3.64, 15.02, 34.81], [-6.58, 13.21, 34.94], [1.51, 7.55, 31.05], [-5.13, 17.95, 31.9], [1.52, 4.37, 31.76], [-3.03, 15.81, 30.35]], "relaxed_positions_A": [[-4.84, 4.85, 6.94], [-2.42, 7.25, 7.47], [-2.42, 4.84, 9.67], [-4.84, 7.26, 9.67], [-0.0, 14.52, 9.54], [-2.42, 7.26, 11.93], [0.0, 9.68, 12.54], [-2.42, 7.26, 15.04], [-4.84, 4.84, 15.65], [-4.84, 7.26, 17.87], [-2.42, 4.84, 17.87], [-2.42, 7.26, 17.87], [-4.84, 4.84, 20.08], [-2.42, 7.26, 20.69], [-4.84, 4.84, 23.19], [-2.42, 7.26, 23.8], [-2.41, 4.84, 25.99], [-4.82, 7.28, 26.03], [-4.82, 4.85, 26.25], [-2.39, 7.28, 28.25], [-0.15, 9.9, 28.74], [-4.84, 9.68, 6.94], [-2.42, 12.09, 7.47], [-2.42, 9.68, 9.67], [-4.84, 12.1, 9.67], [-4.84, 9.68, 9.54], [-2.42, 12.1, 11.93], [0.0, 14.52, 12.54], [-2.42, 12.1, 15.04], [-4.84, 9.68, 15.65], [-4.84, 12.1, 17.87], [-2.42, 9.68, 17.87], [-2.42, 12.1, 17.87], [-4.84, 9.68, 20.08], [-2.42, 12.1, 20.69], [-4.84, 9.68, 23.19], [-2.42, 12.1, 23.8], [-2.45, 9.7, 26.01], [-4.81, 12.12, 26.05], [-4.83, 9.69, 25.81], [-2.45, 12.1, 28.25], [-4.57, 4.79, 28.89], [-4.84, 14.52, 6.94], [-2.42, 16.93, 7.47], [-2.42, 14.52, 9.67], [-4.84, 16.94, 9.67], [-4.84, 14.52, 9.54], [-2.42, 16.94, 11.93], [-4.84, 9.68, 12.54], [-7.26, 7.26, 15.04], [-4.84, 14.52, 15.65], [-4.84, 16.94, 17.87], [-2.42, 14.52, 17.87], [-2.42, 16.94, 17.87], [-4.84, 14.52, 20.08], [-2.42, 16.94, 20.69], [-4.84, 14.52, 23.19], [-2.42, 16.94, 23.8], [-2.46, 14.52, 26.21], [-4.83, 16.87, 26.04], [-4.84, 14.5, 25.67], [-7.16, 7.47, 28.1], [-4.88, 9.77, 29.07], [0.0, 0.01, 6.94], [-7.26, 12.09, 7.47], [-7.26, 9.68, 9.67], [-0.0, 2.42, 9.67], [-4.84, 19.35, 9.54], [-7.26, 12.1, 11.93], [-4.84, 14.52, 12.54], [-7.26, 12.1, 15.04], [0.0, 0.0, 15.65], [0.0, 2.42, 17.87], [-7.26, 9.68, 17.87], [-7.26, 12.1, 17.87], [0.0, 0.0, 20.08], [-7.26, 12.1, 20.69], [-9.68, 9.68, 23.19], [-7.26, 12.1, 23.8], [-7.23, 9.7, 25.92], [0.01, 2.39, 26.03], [-4.85, 19.32, 26.14], [-7.32, 11.94, 28.22], [-5.62, 13.88, 29.76], [0.0, 4.85, 6.94], [2.42, 7.25, 7.47], [2.42, 4.84, 9.67], [-0.0, 7.26, 9.67], [-0.0, 4.84, 9.54], [2.42, 7.26, 11.93], [4.84, 9.68, 12.54], [2.42, 7.26, 15.04], [0.0, 4.84, 15.65], [0.0, 7.26, 17.87], [2.42, 4.84, 17.87], [2.42, 7.26, 17.87], [0.0, 4.84, 20.08], [2.42, 7.26, 20.69], [0.0, 4.84, 23.19], [2.42, 7.26, 23.8], [-7.22, 14.47, 26.05], [0.01, 7.26, 26.07], [0.01, 4.83, 26.2], [2.46, 7.15, 28.27], [-9.58, 9.58, 28.77], [0.0, 9.68, 6.94], [2.42, 12.09, 7.47], [2.42, 9.68, 9.67], [-0.0, 12.1, 9.67], [-0.0, 9.68, 9.54], [-2.42, 2.42, 11.93], [0.0, 4.84, 12.54], [-2.42, 2.42, 15.04], [0.0, 9.68, 15.65], [0.0, 12.1, 17.87], [2.42, 9.68, 17.87], [-2.42, 2.42, 17.87], [0.0, 9.68, 20.08], [2.42, 12.1, 20.69], [0.0, 9.68, 23.19], [-2.42, 2.42, 23.8], [2.42, 9.66, 26.06], [-0.05, 12.13, 25.98], [-0.0, 9.7, 26.16], [-2.4, 2.42, 28.2], [-0.08, 4.78, 28.8], [-0.05, 9.39, 48.95], [3.26, 10.7, 49.0], [-0.27, 12.96, 48.14], [-1.82, 4.67, 48.06], [2.26, 11.43, 45.79], [-0.81, 9.52, 45.64], [-2.68, 5.39, 44.86], [-0.89, 13.14, 44.76], [-0.22, 3.87, 42.36], [1.57, 11.63, 42.27], [-1.92, 13.98, 41.5], [-3.36, 5.6, 41.41], [0.58, 12.51, 39.02], [-0.86, 4.13, 38.93], [2.11, 9.71, 38.16], [-0.95, 7.78, 38.07], [-1.77, 4.88, 35.62], [-0.13, 12.64, 35.61], [-0.4, 2.03, 34.84], [1.31, 9.71, 34.78], [-1.65, 13.6, 32.51], [-2.86, 4.9, 31.96], [0.17, 10.87, 31.81], [-1.59, 2.07, 31.12], [-1.67, 15.84, 48.95], [-3.19, 7.47, 49.0], [-6.72, 9.74, 48.14], [-3.44, 11.12, 48.06], [-4.19, 8.2, 45.79], [-2.42, 15.97, 45.64], [-4.29, 11.84, 44.86], [-7.35, 9.91, 44.76], [-1.83, 10.33, 42.36], [-4.88, 8.4, 42.27], [-8.37, 10.76, 41.5], [-4.97, 12.05, 41.41], [-5.87, 9.28, 39.02], [-2.47, 10.58, 38.93], [-4.35, 6.49, 38.16], [-2.56, 14.23, 38.07], [-3.45, 11.3, 35.7], [-6.56, 9.44, 35.61], [-2.01, 8.51, 34.88], [-4.98, 6.59, 34.87], [-7.65, 10.63, 32.58], [-4.38, 11.73, 32.01], [-5.56, 7.9, 31.78], [-2.17, 7.97, 31.24], [-8.12, 12.61, 48.95], [-4.8, 13.92, 49.0], [1.34, 6.51, 48.14], [-5.05, 17.57, 48.06], [-5.8, 14.66, 45.79], [0.8, 3.07, 45.64], [3.77, 8.61, 44.86], [0.72, 6.68, 44.76], [-3.44, 16.78, 42.36], [-6.5, 14.85, 42.27], [-0.31, 7.53, 41.5], [3.09, 8.83, 41.41], [2.19, 6.05, 39.02], [-4.08, 17.03, 38.93], [-5.96, 12.94, 38.16], [-9.01, 11.01, 38.07], [-5.11, 17.83, 35.72], [1.52, 6.24, 35.65], [-3.62, 15.03, 34.83], [-6.59, 13.2, 34.87], [1.46, 7.56, 30.98], [-5.2, 17.94, 31.95], [1.48, 4.41, 31.8], [-2.98, 15.84, 30.37]], "largest_force_eV_per_A": 0.038}, "notes_on_the_results": {"warnings": ["The joined cell has rearranged, moving an atom of Sr in Sr₄As₂O by 1.4 Å and an atom of Tl in TlI by 1.7 Å, and another search could end elsewhere.", "The crystals have begun to react or mix, and the values include that. These atoms have lost at least half of their shortest bonds to their own crystal, and are bonded to the other: 1 Sr of Sr₄As₂O (from O to I) and 1 Tl of TlI (from I to As).", "The comparison with measurements had no search of the whole zone, and took every spin–orbit shift from r²SCAN, so it doesn't test how the edges of TlI are found here."]}, "run_times": ["structure search with the learned potential PET-MAD and D3 (198 atoms): 338 s on 16 vCPUs (AMD EPYC).", "r²SCAN+rVV10 potentials and edges of a bulk crystal in our DFT code, 2 runs (4 to 7 atoms): 6 to 9 s each on 16 vCPUs (AMD EPYC, Intel Xeon).", "HSE06 band edges of a bulk crystal in our DFT code, 2 runs (4 to 7 atoms): 8 to 13 s each on 16 vCPUs (AMD EPYC).", "r²SCAN+rVV10 relaxation of a slab in our DFT code, 3 runs (72 to 198 atoms): 111 to 2,055 s each on 16 vCPUs (Intel Xeon).", "r²SCAN+rVV10 single point of a slab in our DFT code, 3 runs (72 to 198 atoms): 50 to 390 s each on 16 vCPUs (Intel Xeon).", "HSE06 band edges of Sr₄As₂O, at listed points and over the zone, in our DFT code (7 atoms): 14 s on 16 vCPUs (AMD EPYC).", "HSE06 band edges of TlI, at listed points and over the zone, in our DFT code (4 atoms): 14 s on 16 vCPUs (Intel Xeon).", "HSE06 band edges of TlI over the zone, without and with spin–orbit coupling, each started from r²SCAN, in our DFT code (4 atoms): 87 s on 16 vCPUs (Intel Xeon)."]}